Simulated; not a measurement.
{"formula": "Ga4AlSb5", "space_group": "R3m", "property": "effective masses", "method": {"name": "r²SCAN+rVV10 without spin–orbit coupling or phonons, as the bare bands' conductivity masses, averaged over each edge's carriers at 300 K", "program": "The DFT code and BoltzTraP2 26.3.1", "known_error": "In our tests against HSE06 with spin–orbit coupling, r²SCAN's mean masses were 8% off for the electrons of 12 semiconductors and 13% off for the holes of nine, which were mostly too light."}, "notes": ["A carrier's mass is the harmonic mean over directions.", "The distance to the next band is the least at one k-point, among the states within 0.1 eV of the edge.", "A density-of-states mass gives the effective density of states at 300 K, and can lie under the conductivity mass where a band isn't parabolic.", "Spin–orbit coupling on its heavy atoms can change the masses markedly.", "Spin–orbit coupling splits a degenerate valence top, and can make the holes' density-of-states mass lighter.", "The remaining notes are on the crystal's structure and ground state.", "Without spin–orbit coupling, a narrow gap in r²SCAN+rVV10 of a compound of Sb, Te, Hg or Tl can be too wide as well as too narrow.", "With spin–orbit coupling a gap in r²SCAN+rVV10 is usually too narrow, so it needn't be nearer the real one than the gap without."], "values": {"electron_mass_mₑ": 0.053, "electron_masses_by_direction_mₑ": {"in the ab plane": 0.049, "along c": 0.066}, "electron_density_of_states_mass_mₑ": 0.047, "effective_density_of_conduction_states_at_300_K_per_cm3": 2.6e+17, "conduction_bottom_at": "Γ", "distance_to_the_next_conduction_band_eV": 0.11, "hole_mass_mₑ": 0.3, "hole_masses_by_direction_mₑ": {"in the ab plane": 0.28, "along c": 0.37}, "hole_density_of_states_mass_mₑ": 0.92, "effective_density_of_valence_states_at_300_K_per_cm3": 2.2e+19, "valence_top_at": "Γ", "distance_to_the_next_valence_band_eV": 0.0}, "structure": {"cell": {"a": 4.324, "c": 52.97}, "sites": [["Ga", "3a", 0, 0, 0], ["Ga", "3a", 0, 0, 0.2004], ["Ga", "3a", 0, 0, 0.3998], ["Ga", "3a", 0, 0, 0.6002], ["Al", "3a", 0, 0, 0.8], ["Sb", "3a", 0, 0, 0.0499], ["Sb", "3a", 0, 0, 0.2503], ["Sb", "3a", 0, 0, 0.4498], ["Sb", "3a", 0, 0, 0.6501], ["Sb", "3a", 0, 0, 0.8504]], "relaxed_in": "r²SCAN+rVV10", "starting_structure": "a guess, made by putting other elements into another crystal's structure, and relaxing or resizing it with learned potentials"}, "ground_state": {"method": "r²SCAN+rVV10", "program": "dft", "energy_above_hull_meV_per_atom": 1, "magnetic_order": "none"}, "notes_on_the_results": {"notes": ["Two bands meet at the valence top."]}, "run_times": {"this_property": ["r²SCAN+rVV10 single point with band energies (10 atoms, 100 k-points, bands at 28 k-points): 27 s on 4 vCPUs (AMD EPYC).", "r²SCAN+rVV10 single point with band energies, 5 runs (10 atoms, 100 k-points): from 28 s (bands at 252 k-points) to 82 s (bands at 320 k-points) on 16 vCPUs, summing to 3.6 min.", "BoltzTraP2, band interpolation and Boltzmann transport (10 atoms, 8 bands, 632 irreducible k-points): 13 s on 4 vCPUs (AMD EPYC).", "Together these used 61 vCPU-minutes."]}}